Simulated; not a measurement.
{"formula": "Ag2ZnO2", "space_group": "P4_32_12", "property": "effective masses", "method": {"name": "r²SCAN without spin–orbit coupling or phonons, as the bare bands' conductivity masses, averaged over each edge's carriers at 300 K", "program": "The DFT code and BoltzTraP2 26.3.1"}, "notes": ["A carrier's mass is the harmonic mean over directions.", "The distance to the next band is the least at one k-point, among the states within 0.1 eV of the edge.", "The remaining notes are on the crystal's structure and ground state.", "r²SCAN puts Cu's and Ag's filled d levels too high, so such a compound's gap is typically 0.8 to 1.5 eV too narrow, and can close."], "caution": "Some of these results are doubtful; see the notes after them.", "structure": {"cell": {"a": 5.957, "c": 7.966}, "sites": [["Ag", "8b", 0.0033, 0.2549, 0.1238], ["Zn", "4a", 0.7873, 0.7873, 0], ["O", "8b", 0.118, 0.7553, 0.0434]], "relaxed_in": "r²SCAN", "starting_structure": "a guess, made by putting other elements into another crystal's structure, and relaxing or resizing it with learned potentials"}, "values": {"electron_mass_mₑ": 0.45, "electron_masses_by_direction_mₑ": {"in the ab plane": 0.52, "along c": 0.37}, "electron_density_of_states_mass_mₑ": 0.44, "effective_density_of_conduction_states_at_300_K_per_cm3": 7.4e+18, "conduction_bottom_at": "Γ", "distance_to_the_next_conduction_band_eV": 1.74, "hole_mass_mₑ": 1.3, "hole_masses_by_direction_mₑ": {"in the ab plane": 3.2, "along c": 0.6}, "hole_density_of_states_mass_mₑ": 1.6, "effective_density_of_valence_states_at_300_K_per_cm3": 4.9e+19, "valence_top_at": "Γ", "distance_to_the_next_valence_band_eV": 0.18}, "ground_state": {"method": "r²SCAN", "program": "dft", "energy_above_hull_meV_per_atom": 12, "magnetic_order": "none"}, "notes_on_the_results": {"notes": ["The gap of these bands, 0.53 eV, is well under HSE06's with spin–orbit coupling, 1.29, so their edges may be other states than the real ones, or have other shapes."], "on_the_method": {"known_error": "These bands' gap is far from HSE06's, which our tests don't cover, and a light band's mass can then be off by a factor of two or more."}}, "run_times": {"this_property": ["r²SCAN single point with band energies, 6 runs (20 atoms, 96 k-points): from 19 s (bands at 30 k-points) to 52 s (bands at 320 k-points) on 16 vCPUs (AMD EPYC), summing to 3.2 min.", "BoltzTraP2, band interpolation and Boltzmann transport (20 atoms, 5 bands, 284 irreducible k-points): 10 s on 4 vCPUs (AMD EPYC).", "Together these used 52 vCPU-minutes."]}}